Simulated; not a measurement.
{"property": "energy of a planar fault in a random alloy", "host": "Ag", "host_structure": "fcc", "alloy": "Ag(1−x)Mg(x) at x = 0.25", "fault": "midpoint of the slip by 1/6[1 1 -2] on (1 1 1)", "series": ["The midpoint of the slip by 1/6[1 1 -2] on (1 1 1) in fcc Ag(1−x)Mg(x)"], "definition": "The energy is the excess over the same cell before it slips, for each unit of area. The midpoint lies at or near the top of the slip's barrier. It's the mean over six planes, each slipped in turn, with no atoms changing places, and so with no segregation. The alloy is taken as random, in the host's structure, and needn't be stable so.", "method": "r²SCAN, with plane waves and PAW, in a leaning periodic cell of 72 atoms with no vacuum, and one fault in its 14 Å. The cell is a special quasirandom one of our own making, with as many guests in each plane, annealed so that their pairs, and the changes in those on slipping, are near a random alloy's. Its volume and atoms were relaxed. After each slip the atoms and the cell's height relaxed again, with each atomic plane's centre held sideways. The plane waves faded out smoothly about a cutoff of 420 eV, with Gaussian smearing of 0.2 eV, and energies are taken to zero width. It was relaxed on 3×3×2 k-points, and its energy is on 6×6×4. The DFT code's search for lower electronic states ran on each final structure, on the coarser mesh, and included magnetic ones. PBEsol and RPBE repeated every slip as single points on r²SCAN's structures, at 330 and 330 eV. The structures were scaled by 0.988 for PBEsol and 1.026 for RPBE, which brings the pure host to that functional's own volume. There is no spin–orbit coupling, and no vibration or temperature. r²SCAN took 3 such cells, from different seeds, and the energy is their mean. The other methods took the first alone, and add r²SCAN's change from that to the mean. The details below are the first's.", "known_errors": "The energy of slip hasn't been checked against measurements. Denser k-meshes moved three metallic alloys' energies by about 2 mJ/m² or less, which is up to a third of a small one. Six pure metals in this short cell were within 3 mJ/m² of their own records, which is 16% for Ag. Dilute cells from different seeds can be alike, and then understate the error. ", "fault_energy_mJ_per_m2": {"r2SCAN": 90.3, "PBEsol": 95.5, "RPBE": 76.3}, "agreement": "The methods agree on the sign. They span 19.2, or 22% of their mean size.", "by_cell_r2SCAN_mJ_per_m2": [91.4, 89.2, 90.3], "by_slip_mJ_per_m2": {"r2SCAN": [85.2, 102, 101, 85.4, 77.2, 98.3], "PBEsol": [91.0, 110, 109, 88.0, 76.0, 106], "RPBE": [72.6, 88.6, 86.1, 70.2, 61.5, 85.5]}, "standard_deviation_of_single_slips_r2SCAN_mJ_per_m2": 10.2, "at_the_fault_r2SCAN": {"on_the_coarser_mesh_mJ_per_m2": 99.6, "expansion_along_the_normal_ang": 0.07, "bonds_across_a_plane": {"Ag–Ag": {"count": 14.2, "mean_ang": 2.886}, "Ag–Mg": {"count": 12.7, "mean_ang": 2.984}, "Mg–Mg": {"count": 1.5, "mean_ang": 3.013}}}, "before_the_slip_r2SCAN": {"a_ang": 4.13, "a_over_the_host's": 1.0061, "bonds_in_the_cell": {"Ag–Ag": {"count": 242.0, "mean_ang": 2.926}, "Ag–Mg": {"count": 164.0, "mean_ang": 2.894}, "Mg–Mg": {"count": 26.0, "mean_ang": 3.056}}, "mean_bader_charges_e": {"Mg": 1.52, "Ag": -0.51}, "cell_ang": [[8.761, -5.058, 0.0], [0.0, 10.116, 0.0], [0.0, 0.0, 14.307]], "atoms_ang": ["Mg 1.322 0.749 1.295", "Ag 2.922 3.323 1.207", "Mg 4.352 0.787 1.253", "Mg 5.840 3.430 1.112", "Ag 7.248 0.837 1.126", "Ag -0.016 8.361 1.186", "Ag 1.443 5.849 1.194", "Ag 2.912 -1.698 1.209", "Ag 4.364 5.911 1.190", "Ag 5.834 -1.660 1.133", "Ag 7.280 -4.220 1.206", "Ag -0.004 3.353 1.192", "Ag 2.904 1.669 3.548", "Ag 4.457 4.257 3.573", "Ag 5.850 1.706 3.521", "Mg 7.436 4.141 3.573", "Ag -0.005 6.699 3.577", "Ag 1.487 -0.873 3.604", "Mg 2.831 6.713 3.538", "Ag 4.394 -0.882 3.602", "Mg 5.895 -3.292 3.482", "Ag 7.305 -0.827 3.557", "Ag -0.027 1.681 3.623", "Ag 1.474 4.185 3.573", "Ag -0.065 0.011 5.984", "Ag 1.464 2.542 5.959", "Ag 2.889 0.001 5.938", "Mg 4.368 2.408 5.854", "Ag 5.869 -0.011 5.944", "Ag 7.268 2.524 5.954", "Ag 0.010 5.040 5.958", "Ag 1.425 7.600 5.977", "Ag 2.947 5.103 5.920", "Mg 4.325 -2.413 6.086", "Mg 5.795 5.031 6.010", "Ag 7.241 -2.563 5.987", "Mg 1.472 0.822 8.241", "Mg 2.915 3.522 8.272", "Ag 4.347 0.870 8.311", "Ag 5.788 3.380 8.333", "Ag 7.302 0.844 8.322", "Ag -0.059 8.478 8.356", "Ag 1.445 5.937 8.338", "Ag 2.855 -1.653 8.394", "Ag 4.375 5.954 8.378", "Ag 5.840 -1.648 8.369", "Mg 7.230 -4.162 8.461", "Ag 0.026 3.362 8.342", "Mg 3.059 1.622 10.750", "Mg 4.494 4.313 10.806", "Ag 5.874 1.690 10.683", "Ag 7.318 4.236 10.744", "Ag 0.008 6.719 10.703", "Mg 1.407 -0.947 10.815", "Ag 2.911 6.715 10.754", "Ag 4.352 -0.871 10.704", "Ag 5.876 -3.312 10.780", "Ag 7.366 -0.846 10.725", "Ag 0.108 1.657 10.724", "Ag 1.556 4.158 10.728", "Ag 0.007 0.014 13.144", "Mg 1.498 2.510 13.147", "Ag 2.900 0.010 13.158", "Ag 4.404 2.521 13.125", "Mg 5.778 -0.003 12.987", "Ag 7.301 2.526 13.076", "Mg 0.045 5.136 13.093", "Ag 1.471 7.572 13.144", "Ag 2.933 5.030 13.140", "Ag 4.367 -2.519 13.117", "Ag 5.874 5.112 13.126", "Ag 7.357 -2.474 13.111"]}, "run_times": ["r²SCAN relaxation of the perfect crystal, in the DFT code (1 atoms): 11 s on 8 vCPUs (AMD EPYC).", "r²SCAN relaxation and single point of the perfect alloy, in the DFT code, 3 runs (72 atoms): 1,367 to 1,486 s each on 16 vCPUs (AMD EPYC 9755).", "r²SCAN relaxation and single point of the alloy, slipped on one plane, in the DFT code, 18 runs (72 atoms): 481 to 1,626 s each on 16 vCPUs (AMD EPYC, AMD EPYC 9755, Intel Xeon).", "PBEsol search for the perfect crystal's volume, in the DFT code (1 atoms): 5 s on 8 vCPUs (AMD EPYC).", "PBEsol single points on r²SCAN's structures, in the DFT code, 7 runs (72 atoms): 230 to 950 s each on 16 vCPUs (AMD EPYC 9755, Intel Xeon).", "RPBE search for the perfect crystal's volume, in the DFT code (1 atoms): 6 s on 8 vCPUs (AMD EPYC).", "RPBE single points on r²SCAN's structures, in the DFT code, 7 runs (72 atoms): 214 to 927 s each on 16 vCPUs (AMD EPYC, AMD EPYC 9755, Intel Xeon)."]}